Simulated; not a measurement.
{"formula": "Ra2AcBiO6", "space_group": "R-3", "property": "elastic stiffness", "method": {"name": "r²SCAN, from the stresses under small strains with the atoms relaxed, at 0 K", "program": "dft", "known_error": "In our tests of r²SCAN on semiconductors and insulators without moments, the bulk modulus was typically 6% from the measured one (167 crystals), and the shear modulus 4%, mostly too high (57)."}, "notes": ["The values leave out spin–orbit coupling.", "The remaining notes are on the crystal's structure and ground state.", "Nearly all the compounds of Ra from which the hull is built are copies of like elements' compounds, so a missing competing phase is likelier than usual.", "The gap in r²SCAN is typically 20 to 30% too narrow, by our tests.", "With spin–orbit coupling a gap in r²SCAN is usually too narrow, so it needn't be nearer the real one than the gap without."], "caution": "Some of these results are doubtful; see the notes after them.", "values": {"bulk_modulus_GPa": null, "shear_modulus_GPa": null, "young_modulus_GPa": null, "poisson_ratio": null, "elastically_stable": null, "elastic_constants_GPa": null, "density_g_per_cm3": 8.95}, "structure": {"cell": {"a": 6.404, "c": 15.426}, "sites": [["Ra", "6c", 0, 0, 0.2475], ["Bi", "3a", 0, 0, 0], ["Ac", "3b", 0, 0, 0.5], ["O", "18f", 0.0275, 0.4583, 0.7456]], "relaxed_in": "r²SCAN", "starting_structure": "a guess, made by putting other elements into another crystal's structure, with its cell estimated from like compounds, by learned potentials and a fit to DFT's volumes"}, "ground_state": {"method": "r²SCAN", "program": "dft", "energy_above_hull_meV_per_atom": 0, "magnetic_order": "none"}, "notes_on_the_results": {"notes": ["A strain of about 1% moves atoms by up to 0.22 Å, too far for the stresses to be taken as linear in it, so there are no reliable elastic constants. The crystal is very soft along that motion, or unstable. Atoms of the site O move furthest, one of them roughly along [011], under the strain ε₁ = −1% (x along a and y in the plane of a and b).", "A linear fit to the stresses all the same gives, in GPa, C₁₁ = 127, C₁₂ = 104, C₁₃ = 89.0, C₃₃ = 137, C₄₄ = 33.8, C₁₄ = −9.7, C₁₅ = 20.4 (atoms relaxed under strains of about 1%, x along a and y in the plane of a and b). By those the crystal would be mechanically unstable, but such a fit can't show that it is. These numbers may be far off, and don't count as results."]}, "run_times": {"this_property": ["r²SCAN relaxation in a fixed cell for the elastic constants, 4 runs (10 atoms, 5×5×5 k-mesh): from 32 s (8 steps) to 2.4 min (11 steps) on 16 vCPUs, summing to 5.3 min."]}}